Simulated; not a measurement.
{"material": "amorphous Si₇₃La₂₇ oxynitride with 38% N", "family": "silicate, aluminate and oxynitride glasses", "design": {"Al": 0, "Mg": 0, "Sr": 0, "La": 27, "Y": 0, "Sc": 0, "Ta": 0, "Ti": 0, "nitrogen": 38}, "nominal_atomic_percent": {"Si": 28.43, "La": 10.52, "O": 37.85, "N": 23.2}, "method": "One small cell of this glass, which a learned potential quenched from the melt. r²SCAN in the DFT code relaxed the atoms without spin, in a cell whose volume the potential had set, and HSE06 was run on the result. A gap lies between a cell's highest filled and lowest empty levels at Γ, so tail and defect states count. The formation energy is from the elements' crystals and O₂ and N₂ molecules, with no correction. The quench is many orders of magnitude faster than any real melt's, and the glass has no hydrogen or pores, so a deposited film may be denser or lighter. This composition may crystallise, unmix or lose nitrogen when it is really melted.", "check_against_measurements": "None of these values has been checked against measurements.", "atoms_in_the_cell": {"La": 9, "N": 19, "O": 31, "Si": 23}, "shows_crystalline_order": false, "formation_energy_ev_per_atom": -2.407, "r2scan_gap_ev": 2.977, "hse06_gap_ev": 4.02, "relaxation": {"converged": true, "steps": 8, "energy_change_ev": -0.146, "largest_force_left_ev_per_angstrom": 0.019}, "structure_from_the_learned_potential": {"cubic_cell_side_angstrom": 10.374, "positions_angstrom": {"La": [[5.72, 9.377, 2.419], [7.515, 1.064, 5.912], [10.084, 9.349, 4.125], [3.687, 9.519, 6.475], [2.306, 8.865, 0.981], [9.689, 3.864, 5.13], [2.199, 3.143, 8.542], [4.68, 3.044, 1.356], [0.64, 2.702, 1.41]], "N": [[5.498, 6.357, 4.334], [1.374, 9.003, 9.155], [7.051, 4.101, 5.461], [5.474, 5.289, 7.516], [6.305, 7.145, 1.604], [1.719, 0.769, 7.436], [7.369, 1.758, 9.165], [3.287, 6.695, 6.211], [0.728, 7.039, 2.573], [7.175, 9.28, 9.851], [8.827, 7.555, 1.202], [5.133, 7.739, 8.168], [2.937, 5.6, 8.722], [7.176, 6.455, 9.422], [8.671, 2.898, 2.671], [9.564, 0.568, 8.902], [8.085, 5.638, 3.41], [5.314, 0.115, 8.105], [7.35, 6.874, 6.229]], "O": [[4.58, 9.316, 0.189], [5.892, 9.332, 5.257], [4.592, 2.422, 9.514], [1.316, 3.116, 6.255], [8.594, 0.676, 1.072], [1.627, 1.178, 10.076], [2.53, 4.132, 0.512], [0.808, 4.282, 3.258], [9.248, 7.97, 8.883], [8.428, 9.332, 5.899], [0.609, 6.619, 10.176], [10.119, 3.178, 9.387], [9.587, 4.999, 1.27], [1.493, 8.562, 5.553], [2.977, 5.747, 3.662], [2.92, 2.095, 2.527], [6.258, 1.437, 2.004], [1.116, 0.256, 2.687], [0.811, 6.02, 5.094], [3.594, 9.895, 3.06], [4.252, 4.201, 5.482], [10.238, 1.186, 5.215], [0.748, 6.86, 7.489], [4.858, 5.198, 0.197], [2.489, 0.963, 4.951], [7.965, 0.465, 3.644], [8.852, 2.661, 7.075], [6.998, 4.529, 1.14], [5.621, 2.507, 7.091], [3.089, 6.852, 0.891], [7.723, 8.169, 3.749]], "Si": [[1.583, 7.046, 6.123], [9.043, 2.244, 8.615], [4.061, 5.76, 4.874], [10.215, 6.537, 1.243], [6.296, 5.912, 0.459], [6.518, 6.613, 7.788], [8.301, 4.436, 2.158], [8.14, 0.349, 9.876], [8.092, 7.808, 9.998], [7.862, 1.454, 2.361], [1.365, 5.787, 3.51], [0.456, 7.641, 8.88], [1.26, 1.498, 5.999], [7.217, 8.369, 5.388], [5.703, 1.7, 8.575], [5.484, 9.192, 9.202], [3.218, 5.556, 10.368], [6.926, 5.679, 4.84], [7.727, 7.081, 2.492], [4.065, 6.303, 7.742], [0.939, 0.244, 8.871], [2.552, 0.746, 3.313], [5.636, 4.006, 6.388]]}}, "structure_relaxed_by_dft": {"cubic_cell_side_angstrom": 10.374, "positions_angstrom": {"La": [[5.72, 9.367, 2.392], [7.616, 1.057, 5.968], [10.088, 9.329, 4.105], [3.69, 9.541, 6.477], [2.307, 8.867, 0.937], [9.679, 3.911, 5.171], [2.209, 3.196, 8.526], [4.712, 3.054, 1.366], [0.667, 2.688, 1.389]], "N": [[5.455, 6.27, 4.292], [1.397, 9.015, 9.072], [7.023, 4.065, 5.436], [5.454, 5.291, 7.504], [6.315, 7.14, 1.581], [1.743, 0.85, 7.446], [7.369, 1.746, 9.143], [3.265, 6.676, 6.225], [0.733, 7.029, 2.599], [7.168, 9.279, 9.85], [8.835, 7.569, 1.214], [5.145, 7.753, 8.153], [2.94, 5.635, 8.769], [7.175, 6.46, 9.405], [8.679, 2.888, 2.627], [9.57, 0.582, 8.863], [8.075, 5.63, 3.394], [5.273, 0.123, 8.146], [7.316, 6.854, 6.196]], "O": [[4.579, 9.297, 0.197], [5.907, 9.328, 5.279], [4.59, 2.453, 9.507], [1.301, 3.148, 6.229], [8.615, 0.658, 1.045], [1.602, 1.152, 10.095], [2.536, 4.154, 0.538], [0.758, 4.263, 3.294], [9.244, 8.004, 8.901], [8.454, 9.302, 5.905], [0.646, 6.719, 10.214], [10.128, 3.18, 9.414], [9.615, 5.009, 1.257], [1.474, 8.561, 5.587], [2.931, 5.685, 3.699], [2.928, 2.095, 2.514], [6.274, 1.416, 1.982], [1.122, 0.248, 2.688], [0.768, 6.034, 5.109], [3.599, 9.904, 3.063], [4.213, 4.159, 5.529], [10.223, 1.188, 5.24], [0.716, 6.823, 7.505], [4.871, 5.189, 0.193], [2.473, 0.972, 4.94], [8.003, 0.456, 3.622], [8.876, 2.711, 7.098], [7.023, 4.524, 1.116], [5.638, 2.484, 7.081], [3.129, 6.85, 0.965], [7.706, 8.176, 3.739]], "Si": [[1.559, 7.041, 6.143], [9.053, 2.262, 8.63], [4.032, 5.715, 4.886], [10.226, 6.556, 1.258], [6.305, 5.899, 0.445], [6.512, 6.605, 7.766], [8.326, 4.432, 2.135], [8.151, 0.34, 9.843], [8.079, 7.811, 10.009], [7.88, 1.436, 2.335], [1.33, 5.758, 3.534], [0.449, 7.659, 8.868], [1.261, 1.531, 5.995], [7.224, 8.365, 5.391], [5.692, 1.71, 8.579], [5.485, 9.191, 9.209], [3.231, 5.578, 0.034], [6.891, 5.631, 4.794], [7.723, 7.077, 2.49], [4.054, 6.317, 7.759], [0.949, 0.263, 8.85], [2.556, 0.75, 3.305], [5.623, 3.989, 6.39]]}}, "run_times": ["a learned potential's quench at 7 K/ps in LAMMPS, 4 melts to a run, 4 runs (398 to 403 atoms): 3,408 to 3,548 s each on 4 vCPUs (Intel Xeon).", "a learned potential's quench of 6 small cells in LAMMPS (82 atoms): 310 s on 4 vCPUs (AMD EPYC).", "r²SCAN relaxation, 6 runs (77 to 82 atoms): 46 to 89 s each on 16 vCPUs (AMD EPYC).", "r²SCAN single point, 6 runs (77 to 82 atoms): 6 to 20 s each on 16 vCPUs (AMD EPYC).", "HSE06 single point, 6 runs (77 to 82 atoms): 14 to 23 s each on 16 vCPUs (AMD EPYC, Intel Xeon)."]}